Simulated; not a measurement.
{"formula": "La4Ir8P7", "space_group": "P2_1/m", "property": "orbital make-up of the electronic states", "method": {"name": "r²SCAN, with Löwdin's projections of the states", "program": "our DFT code", "known_error": "In our tests on 61 crystals, our DFT code and VASP agreed within 0.05 eV on a centre and 1 point on a share nine times in ten, but another choice of orbitals often changes a share by 10 to 60% of itself, and typically moves a centre by 0.1 eV, or by 0.3 for an early metal's d and 0.7 for a metal's p."}, "notes": ["Our DFT code projects the states on free atoms' orbitals, made orthogonal by Löwdin's method, and our own script averages over energy, so counts and shares are approximate.", "A shell's centre is the mean energy of the middle 80% of its filled states, over all its element's atoms, and its marks are the means around their 10% and 90% points. Its count includes its share of the bonds, so a formally empty shell has one too.", "Energies are from the Fermi level, and states are counted down to −12 eV, or −17 for La 5d and P 3p. A shell may have gaps between its marks, so its centre is a mean and needn't be a level. Weight in a distant band can pull a mark far out, and the centre too.", "Densities of states are of both spins, and are converged to about 5%, except beside narrow peaks and in dips. Those at the Fermi level are averaged over about 0.1 eV, so beside a steep edge they take in its tail.", "The rest of the states lies in shells that aren't named, such as most elements' outer s, or in no orbital, as between the atoms. Most metals' empty p shells aren't projected on, so their neighbours' counts and shares take in part of that weight.", "The d shell of La is wide enough to take in part of the neighbours' states, so its weight in the filled states and at the Fermi level can be too high.", "The f shell of La is empty in the free atom, so its count is mixed in from other states, and its weight in the filled states and at the Fermi level depends much on the projection.", "These states are calculated without spin–orbit coupling, which would split Ir 5d."], "structure": {"cell": {"a": 12.843, "b": 4.012, "c": 13.298, "beta": 99.08}, "sites": [["La", "2e", 0.0162, 0.25, 0.2084], ["La", "2e", 0.6048, 0.25, 0.7083], ["La", "2e", 0.7109, 0.25, 0.0624], ["La", "2e", 0.7809, 0.25, 0.3966], ["Ir", "2e", 0.0506, 0.25, 0.4513], ["Ir", "2e", 0.1642, 0.25, 0.771], ["Ir", "2e", 0.2287, 0.25, 0.1053], ["Ir", "2e", 0.4169, 0.25, 0.5011], ["Ir", "2e", 0.4895, 0.25, 0.9231], ["Ir", "2e", 0.5606, 0.25, 0.2276], ["Ir", "2e", 0.8415, 0.25, 0.64], ["Ir", "2e", 0.9242, 0.25, 0.9714], ["P", "2e", 0.0273, 0.25, 0.6255], ["P", "2e", 0.1073, 0.25, 0.9409], ["P", "2e", 0.2419, 0.25, 0.4177], ["P", "2e", 0.3467, 0.25, 0.7803], ["P", "2e", 0.4106, 0.25, 0.0917], ["P", "2e", 0.5541, 0.25, 0.4036], ["P", "2e", 0.8145, 0.25, 0.8126]], "relaxed_in": "r²SCAN", "starting_structure": "a guess, made by putting other elements into another crystal's structure, and relaxing or resizing it with learned potentials"}, "values": {"filled_shells": {"La 5d": {"electrons_per_atom": 2.3, "centre_eV": -3.25, "lower_mark_eV": null, "upper_mark_eV": -0.5}, "La 4f": {"electrons_per_atom": 0.2, "centre_eV": -2.26, "lower_mark_eV": -5.8, "upper_mark_eV": -0.3}, "Ir 5d": {"electrons_per_atom": 7.9, "centre_eV": -3.51, "lower_mark_eV": -6.3, "upper_mark_eV": -1.3}, "P 3p": {"electrons_per_atom": 3.5, "centre_eV": -5.07, "lower_mark_eV": -7.2, "upper_mark_eV": -1.3}}, "states_at_the_fermi_level_per_eV_per_atom": 0.35, "mean_states_per_eV_per_atom_in_ranges_from_the_fermi_level": {"−1.5 to 0 eV": 0.52, "−0.3 to 0 eV": 0.42, "0 to 0.3 eV": 0.26, "0 to 1.5 eV": 0.46}, "shares_at_the_fermi_level_percent": {"Ir 5d": 38, "La 5d": 27, "P 3p": 20, "La 4f": 4, "the rest": 10}, "states_at_the_fermi_level_per_eV_per_atom_of_its_element": {"La 5d": 0.45, "La 4f": 0.072, "Ir 5d": 0.32, "P 3p": 0.19}}, "ground_state": {"method": "r²SCAN", "program": "our DFT code", "energy_above_hull_meV_per_atom": 0, "magnetic_order": "none"}, "notes_on_the_results": {"notes": ["Part of La 5d lies far down, among the s bands, which pull its lower mark down to −9.4 eV, so that isn't given as a value.", "Within 1.5 eV of the Fermi level the density of states, per eV and atom and averaged over about 0.1 eV, is highest (0.62) at −1.35 eV. Within 1.5 eV of the Fermi level it is lowest (0.24) at +0.20 eV."]}, "run_times": {"this_property": ["Our DFT code, r²SCAN single point with density of states (38 atoms, 81 k-points, 480-point k-mesh for the density of states): 9.2 min on 16 vCPUs (Intel Xeon)."]}}